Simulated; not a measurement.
{"material": "Fd-3m Bi₂Sn₂O₇(110) on F-43m ZnS(110)", "family": "junctions of semiconductors and insulators", "design": {"substrate": "ZnS", "film": "Bi2Sn2O7", "fit": 1}, "method": "One abrupt interface between two stoichiometric slabs in vacuum, at 0 K, with the film strained to the substrate. Indices are on the axes of each space group's standard setting. Each crystal was relaxed beforehand in r²SCAN+rVV10 in VASP. The learned potential PET-MAD ranked its faces and endings, and with D3 chose the arrangement, and but for magnetic metals and some other magnets set the film's thinning and inner displacements and each slab's far face, which DFT holds as they are. r²SCAN+rVV10 in our DFT code (PAW, 480 eV, dipole correction) relaxed up to 6 Å on each side of the interface, and the same atoms of each slab alone, for up to three pairs of endings. The values are those of the pair with the highest work of separation less the cost of its two cuts, which is the potential's less what the bare slabs gain in DFT. Band edges are those of the unstrained bulk crystals in HSE06, plus any spin–orbit shift, lined up by the atoms' potentials in each slab's middle, and followed to the interface along any field there. The spin–orbit shifts of Bi₂Sn₂O₇ are HSE06's own, on that build. They're how far the whole zone's edges move, against the mean potential, when the coupling is turned on. The spin–orbit shifts of ZnS are from r²SCAN in VASP.", "check_against_measurements": {"summary": "The valence offsets were compared with published measurements on 103 pairs, whatever face was measured, and the conduction offsets on 40, many of them derived from measured gaps. They were 0.91 and 0.93 eV off (root mean square). Half of the valence offsets were within 0.38 eV, but 19 missed by over 1 eV, and the worst by 3.9 eV. Sorted afterwards, those with a face that is said to be made neutral by a partly filled plane, or with a warning of a field, did no better than predicting no change, and those with a gap of over 6 eV were about 1.2 eV off. The work and the dipole are unchecked. About a fifth of the library was added after this comparison: most of its magnets, ordered alloys and semimetals, every crystal of over 24 atoms, and those with Pr, Nd or a noble gas.", "properties": {"valence offset": {"bar": "missed, with a mean error in a change of 0.92 eV, against a bar of 0.35 and 1.76 for predicting no change", "least_change_taken_as_resolved": "0.95 eV"}, "conduction offset": {"bar": "missed, with a mean error in a change of 0.70 eV, against a bar of 0.35 and 1.42 for predicting no change", "least_change_taken_as_resolved": "0.95 eV"}}}, "known_limit": "Our DFT code often warns that a k-mesh, which is shifted off Γ, lacks the crystal's symmetry. For 107 bulk crystals with that warning, the HSE06 gaps were within 0.1 eV of VASP's. Its effect on the slabs is untested.", "warnings": ["Nothing tests how far the two crystals would react in time, or whether this interface could be grown. Other faces, endings or oxygen contents can give very different values."], "caution": "Some of these results are doubtful; see the notes after them.", "substrate": {"formula": "ZnS", "space_group": "F-43m", "lattice_lengths_A": [5.37, 5.37, 5.37], "face": "(110)", "cells_in_the_ending": 1, "outer_planes_before_relaxing": "ZnS, ZnS at 1.9 Å", "on_the_relaxed_bare_face": "each element's outermost atom lies at a depth of 0.0 Å for S and 0.6 Å for Zn", "hse06_gap_eV": 3.4, "r2scan_rvv10_gap_without_spin_orbit_coupling_eV": 2.7, "spin_orbit_coupling_included": true, "bare_ionisation_energy_eV": 6.79, "bare_electron_affinity_eV": 3.39}, "film": {"formula": "Bi2Sn2O7", "space_group": "Fd-3m", "lattice_lengths_A": [10.61, 10.61, 10.61], "face": "(110)", "cells_in_the_ending": 1, "outer_planes_before_relaxing": "O₂, BiSn at 0.3 Å, O₂ at 0.7 Å, Bi₂Sn₂O₆ at 2.2 Å (the cut goes through a plane of O₄, and leaves it partly filled, with O₂)", "on_the_relaxed_bare_face": "each element's outermost atom lies at a depth of 0.0 Å for O, 0.5 Å for Bi and 0.7 Å for Sn", "note": "The lattice lengths are the unstrained crystal's, and the bare levels the strained film's.", "hse06_gap_eV": 3.37, "r2scan_rvv10_gap_without_spin_orbit_coupling_eV": 3.09, "spin_orbit_coupling_included": true, "bare_ionisation_energy_eV": 7.45, "bare_electron_affinity_eV": 4.08}, "fit": "1 cell of Bi₂Sn₂O₇(110) on 4 of ZnS(110), with [1-10] along [1-10], in 81.6 Å² and 190 atoms; the film is strained by +1.2% and +1.2% in the plane and −0.1% along its normal", "values": {"valence_offset_eV": -1.09, "conduction_offset_eV": -1.12, "work_of_separation_J_per_m2": 0.68, "shortest_distance_across_A": 1.98, "interface_dipole_eV": -0.44, "alignment": "staggered (type II), with the lower conduction edge in Bi₂Sn₂O₇ and the higher valence edge in ZnS"}, "standard_errors": {}, "definitions": {"valence_offset_eV": "The film's valence edge less the substrate's.", "conduction_offset_eV": "The film's conduction edge less the substrate's.", "work_of_separation_J_per_m2": "The energy to part the interface into two relaxed slabs, with the film still strained.", "shortest_distance_across_A": "The shortest distance between an atom of the substrate and one of the film.", "interface_dipole_eV": "How far joining raises the film's levels against the substrate's, from where a common vacuum level puts them."}, "search": ["the learned potential PET-MAD, with D3's dispersion, relaxed 32 placings, and has a work of separation of 0.67 J/m² for this one", "ZnS ends, before relaxing and in one cell of its face, in ZnS, ZnS at 1.9 Å", "Bi₂Sn₂O₇ ends, before relaxing and in one cell of its face, in O₂, BiSn at 0.3 Å, O₂ at 0.7 Å, Bi₂Sn₂O₆ at 2.2 Å (the cut goes through a plane of O₄, and leaves it partly filled, with O₂)"], "other_endings": [], "bonding": "shortest distance across 1.98 Å (O–Zn, the film's atom first); contacts within 1.17 times their covalent radii and 0.7 Å of both atoms' shortest: O–Zn 2.5 per nm² at 1.98 Å, Sn–S 1.2 per nm² at 2.70 Å, Bi–S 1.2 per nm² at 2.88 Å", "structure": {"cell_A": [[7.595, 0.0, 0.0], [0.0, 10.741, 0.0], [0.0, 0.0, 51.84]], "symbols": "Zn S Zn S Zn S Zn S Zn S Zn S Zn S Zn S Zn S Zn S Zn S Zn S Zn S Zn S Zn S Zn S Zn S Zn S Zn S Zn S Zn S Zn S Zn S Zn S Zn S Zn S Zn S Zn S Zn S Zn S Zn S Zn S Zn S Zn S Zn S Zn S Zn S Zn S Zn S Zn S O O Bi Sn O O Bi Bi Sn Sn O O O O O O O O O O Bi Bi Sn Sn O O O O Bi Bi Sn Sn O O O O O O O O O O Bi Bi Sn Sn O O O O Bi Bi Sn Sn O O O O O O O O O O Bi Bi Sn Sn O O O O Bi Bi Sn Sn O O O O O O O O O O Bi Bi Sn Sn O O O O Bi Bi Sn Sn O O O O O O O O Bi Sn O O", "substrate_atoms": 80, "positions_from_the_learned_potential_A": [[1.9, 3.07, 7.22], [3.8, 4.12, 6.65], [0.0, 10.74, 8.59], [1.9, 1.34, 8.69], [1.9, 2.7, 10.6], [0.0, 4.05, 10.55], [3.8, 5.37, 12.47], [1.9, 1.34, 12.47], [1.9, 2.69, 14.37], [3.8, 4.03, 14.37], [0.0, 0.0, 16.27], [1.9, 1.34, 16.27], [1.9, 2.69, 18.17], [0.0, 4.03, 18.17], [0.02, 0.0, 20.04], [1.91, 1.36, 20.07], [1.9, 2.8, 21.93], [7.59, 4.1, 21.97], [7.54, 0.28, 23.3], [1.87, 1.31, 23.76], [1.9, 8.44, 7.22], [3.8, 9.49, 6.65], [0.0, 5.37, 8.59], [1.9, 6.71, 8.69], [1.9, 8.07, 10.6], [0.0, 9.42, 10.55], [3.8, 10.74, 12.47], [1.9, 6.71, 12.47], [1.9, 8.06, 14.37], [3.8, 9.4, 14.37], [0.0, 5.37, 16.27], [1.9, 6.71, 16.27], [1.9, 8.06, 18.17], [0.0, 9.4, 18.17], [0.01, 5.39, 20.06], [1.9, 6.74, 20.09], [1.89, 7.88, 22.18], [0.01, 9.31, 21.89], [7.5, 5.5, 23.92], [1.88, 6.7, 24.12], [5.69, 3.07, 7.22], [7.59, 4.12, 6.65], [3.8, 10.74, 8.59], [5.7, 1.34, 8.69], [5.7, 2.7, 10.6], [3.8, 4.05, 10.55], [0.0, 5.37, 12.47], [5.7, 1.34, 12.47], [5.7, 2.69, 14.37], [0.0, 4.03, 14.37], [3.8, 0.0, 16.27], [5.7, 1.34, 16.27], [5.7, 2.69, 18.17], [3.8, 4.03, 18.17], [3.78, 10.73, 20.06], [5.69, 1.33, 20.06], [5.69, 2.82, 21.86], [3.8, 4.12, 22.04], [3.81, 0.29, 23.35], [5.68, 1.46, 23.77], [5.69, 8.44, 7.22], [7.59, 9.49, 6.65], [3.8, 5.37, 8.59], [5.7, 6.71, 8.69], [5.7, 8.07, 10.6], [3.8, 9.42, 10.55], [0.0, 10.74, 12.47], [5.7, 6.71, 12.47], [5.7, 8.06, 14.37], [0.0, 9.4, 14.37], [3.8, 5.37, 16.27], [5.7, 6.71, 16.27], [5.7, 8.06, 18.17], [3.8, 9.4, 18.17], [3.78, 5.37, 20.09], [5.69, 6.71, 20.05], [5.7, 7.95, 22.04], [3.78, 9.31, 21.92], [3.89, 5.57, 24.0], [5.73, 6.93, 24.03], [4.54, 4.65, 45.19], [7.55, 4.19, 45.11], [1.67, 2.91, 44.78], [5.86, 3.22, 44.65], [7.33, 1.74, 44.42], [4.38, 1.85, 44.43], [0.24, 6.31, 42.73], [4.09, 5.59, 43.36], [7.57, 0.6, 42.79], [3.97, 0.68, 42.85], [2.23, 4.14, 43.13], [5.83, 7.05, 42.73], [5.77, 10.45, 42.84], [1.96, 1.07, 43.25], [5.59, 4.08, 42.82], [1.57, 7.95, 42.96], [7.26, 1.95, 41.32], [0.48, 10.11, 41.29], [3.51, 9.91, 41.55], [4.17, 1.93, 41.27], [5.43, 8.49, 41.04], [2.01, 3.54, 40.85], [5.75, 3.32, 40.96], [1.94, 8.66, 41.09], [4.12, 4.57, 40.6], [3.5, 7.41, 40.6], [0.45, 7.24, 40.7], [7.33, 4.59, 40.65], [3.97, 0.84, 39.15], [0.16, 0.46, 39.36], [3.84, 5.98, 39.12], [0.03, 5.97, 39.15], [5.74, 10.03, 39.11], [1.94, 1.96, 39.1], [1.95, 5.15, 39.24], [5.74, 6.81, 39.24], [1.81, 9.5, 39.13], [5.62, 2.46, 39.13], [3.43, 7.28, 37.58], [4.26, 4.72, 37.57], [7.31, 4.6, 37.65], [0.4, 7.26, 37.59], [1.69, 3.12, 37.11], [5.72, 8.92, 37.09], [1.92, 8.66, 37.27], [5.73, 3.31, 37.26], [0.33, 9.96, 36.86], [7.31, 2.04, 36.83], [4.23, 1.92, 36.95], [3.5, 9.93, 36.88], [0.17, 6.21, 35.4], [3.96, 5.83, 35.61], [0.04, 0.61, 35.37], [3.83, 0.6, 35.4], [1.94, 4.66, 35.36], [5.73, 7.33, 35.36], [5.75, 10.52, 35.5], [1.94, 1.44, 35.49], [5.61, 4.13, 35.38], [1.82, 7.83, 35.38], [7.23, 1.91, 33.83], [0.46, 10.09, 33.82], [3.51, 9.97, 33.9], [4.2, 1.89, 33.84], [5.49, 8.49, 33.36], [1.92, 3.55, 33.34], [5.71, 3.29, 33.52], [1.93, 8.68, 33.51], [4.13, 4.59, 33.11], [3.51, 7.41, 33.08], [0.43, 7.29, 33.2], [7.3, 4.56, 33.13], [3.97, 0.84, 31.77], [0.15, 0.38, 31.83], [3.83, 6.0, 31.59], [7.58, 5.99, 31.67], [5.66, 10.04, 31.63], [1.87, 1.95, 31.68], [1.92, 5.15, 31.65], [5.72, 6.8, 31.74], [1.77, 9.44, 31.58], [5.56, 2.47, 31.65], [3.49, 7.43, 30.16], [4.22, 4.77, 29.99], [7.26, 4.54, 30.22], [0.43, 7.12, 30.0], [1.56, 3.36, 29.81], [5.39, 8.72, 29.52], [1.87, 8.61, 29.67], [5.66, 3.32, 29.79], [0.35, 9.95, 29.39], [7.28, 2.06, 29.45], [4.16, 1.93, 29.54], [3.44, 9.87, 29.14], [0.25, 6.36, 27.86], [4.09, 5.64, 27.74], [7.51, 0.62, 28.08], [3.85, 0.73, 27.98], [1.66, 4.42, 27.83], [5.65, 7.12, 28.0], [5.68, 10.51, 27.95], [1.86, 1.24, 27.75], [5.61, 4.02, 27.85], [1.73, 7.82, 27.8], [7.24, 1.84, 26.51], [4.14, 1.82, 26.38], [1.54, 3.01, 26.11], [5.65, 3.11, 25.97], [4.21, 4.51, 25.63], [7.3, 4.14, 25.34]], "relaxed_positions_A": [[1.9, 3.07, 7.22], [3.8, 4.12, 6.65], [0.0, 10.74, 8.59], [1.9, 1.34, 8.69], [1.9, 2.7, 10.6], [0.0, 4.05, 10.55], [3.8, 5.37, 12.47], [1.9, 1.34, 12.47], [1.9, 2.69, 14.37], [3.8, 4.03, 14.37], [0.0, 0.0, 16.27], [1.9, 1.34, 16.27], [1.9, 2.69, 18.17], [0.0, 4.03, 18.17], [0.02, -0.01, 20.04], [1.9, 1.36, 20.08], [1.9, 2.8, 21.92], [7.59, 4.1, 21.96], [7.54, 0.29, 23.32], [1.86, 1.32, 23.8], [1.9, 8.44, 7.22], [3.8, 9.49, 6.65], [0.0, 5.37, 8.59], [1.9, 6.71, 8.69], [1.9, 8.07, 10.6], [0.0, 9.42, 10.55], [3.8, 10.74, 12.47], [1.9, 6.71, 12.47], [1.9, 8.06, 14.37], [3.8, 9.4, 14.37], [0.0, 5.37, 16.27], [1.9, 6.71, 16.27], [1.9, 8.06, 18.17], [0.0, 9.4, 18.17], [0.01, 5.41, 20.05], [1.9, 6.75, 20.11], [1.89, 7.89, 22.19], [0.01, 9.32, 21.91], [7.5, 5.49, 23.9], [1.88, 6.69, 24.13], [5.69, 3.07, 7.22], [7.59, 4.12, 6.65], [3.8, 10.74, 8.59], [5.7, 1.34, 8.69], [5.7, 2.7, 10.6], [3.8, 4.05, 10.55], [0.0, 5.37, 12.47], [5.7, 1.34, 12.47], [5.7, 2.69, 14.37], [0.0, 4.03, 14.37], [3.8, 0.0, 16.27], [5.7, 1.34, 16.27], [5.7, 2.69, 18.17], [3.8, 4.03, 18.17], [3.78, 10.72, 20.06], [5.69, 1.33, 20.06], [5.69, 2.83, 21.83], [3.79, 4.12, 22.04], [3.81, 0.29, 23.38], [5.68, 1.49, 23.78], [5.69, 8.44, 7.22], [7.59, 9.49, 6.65], [3.8, 5.37, 8.59], [5.7, 6.71, 8.69], [5.7, 8.07, 10.6], [3.8, 9.42, 10.55], [0.0, 10.74, 12.47], [5.7, 6.71, 12.47], [5.7, 8.06, 14.37], [0.0, 9.4, 14.37], [3.8, 5.37, 16.27], [5.7, 6.71, 16.27], [5.7, 8.06, 18.17], [3.8, 9.4, 18.17], [3.78, 5.38, 20.08], [5.69, 6.72, 20.06], [5.69, 7.96, 22.05], [3.78, 9.32, 21.95], [3.89, 5.56, 23.98], [5.73, 6.93, 24.04], [4.55, 4.65, 45.17], [7.56, 4.19, 45.09], [1.68, 2.91, 44.76], [5.87, 3.22, 44.63], [7.34, 1.74, 44.4], [4.38, 1.85, 44.41], [0.24, 6.31, 42.71], [4.09, 5.59, 43.34], [7.58, 0.59, 42.77], [3.98, 0.68, 42.83], [2.24, 4.14, 43.11], [5.84, 7.04, 42.71], [5.78, 10.45, 42.82], [1.97, 1.06, 43.23], [5.6, 4.08, 42.8], [1.58, 7.95, 42.94], [7.27, 1.95, 41.31], [0.49, 10.11, 41.27], [3.52, 9.91, 41.53], [4.18, 1.93, 41.25], [5.44, 8.48, 41.03], [2.02, 3.54, 40.83], [5.75, 3.32, 40.94], [1.94, 8.66, 41.07], [4.13, 4.57, 40.58], [3.5, 7.41, 40.58], [0.45, 7.24, 40.68], [7.33, 4.59, 40.63], [3.98, 0.84, 39.13], [0.16, 0.46, 39.34], [3.84, 5.98, 39.1], [0.04, 5.97, 39.13], [5.74, 10.03, 39.09], [1.94, 1.96, 39.09], [1.95, 5.15, 39.23], [5.74, 6.81, 39.22], [1.82, 9.5, 39.11], [5.63, 2.46, 39.11], [3.43, 7.28, 37.56], [4.26, 4.72, 37.55], [7.31, 4.59, 37.63], [0.4, 7.26, 37.57], [1.7, 3.12, 37.09], [5.73, 8.92, 37.07], [1.92, 8.66, 37.25], [5.74, 3.3, 37.24], [0.34, 9.96, 36.84], [7.32, 2.03, 36.81], [4.23, 1.92, 36.93], [3.5, 9.93, 36.86], [0.18, 6.21, 35.38], [3.96, 5.83, 35.59], [0.05, 0.61, 35.35], [3.83, 0.6, 35.38], [1.95, 4.66, 35.34], [5.74, 7.33, 35.34], [5.75, 10.52, 35.48], [1.95, 1.44, 35.47], [5.62, 4.13, 35.37], [1.83, 7.83, 35.36], [7.23, 1.91, 33.81], [0.46, 10.09, 33.8], [3.51, 9.96, 33.88], [4.2, 1.89, 33.82], [5.49, 8.49, 33.34], [1.93, 3.55, 33.33], [5.72, 3.29, 33.5], [1.94, 8.67, 33.49], [4.13, 4.59, 33.09], [3.52, 7.41, 33.06], [0.43, 7.29, 33.18], [7.3, 4.56, 33.11], [3.98, 0.85, 31.75], [0.16, 0.38, 31.8], [3.84, 5.99, 31.57], [7.59, 5.99, 31.64], [5.67, 10.04, 31.62], [1.88, 1.95, 31.66], [1.93, 5.15, 31.64], [5.73, 6.8, 31.72], [1.77, 9.43, 31.57], [5.55, 2.47, 31.63], [3.49, 7.43, 30.15], [4.23, 4.76, 29.98], [7.26, 4.53, 30.22], [0.45, 7.1, 29.97], [1.56, 3.37, 29.78], [5.39, 8.71, 29.5], [1.87, 8.6, 29.66], [5.66, 3.31, 29.77], [0.35, 9.96, 29.4], [7.29, 2.06, 29.44], [4.18, 1.92, 29.52], [3.45, 9.84, 29.11], [0.25, 6.38, 27.8], [4.1, 5.63, 27.7], [7.53, 0.62, 28.07], [3.85, 0.72, 27.97], [1.63, 4.46, 27.83], [5.64, 7.12, 27.97], [5.69, 10.51, 27.95], [1.87, 1.24, 27.77], [5.61, 4.01, 27.84], [1.73, 7.85, 27.78], [7.26, 1.85, 26.51], [4.15, 1.81, 26.38], [1.53, 3.04, 26.08], [5.65, 3.1, 25.95], [4.22, 4.51, 25.62], [7.31, 4.14, 25.34]], "largest_force_eV_per_A": 0.079}, "notes_on_the_results": {"warnings": ["The slab of Bi₂Sn₂O₇ carries a field, by which its levels are put 0.24 eV lower at the interface than in its middle. The values are less sure for that.", "Bi₂Sn₂O₇'s bare levels, and so the dipole, are those of its partly filled plane, and may be far from a real surface's. So may the line-up, where the crystals hardly bond.", "In the joined cell, through much of the slab of Bi₂Sn₂O₇, some distances between neighbours have changed by about 0.4 Å beyond any strain, so it may no longer have the structure that is named.", "The comparison with measurements had no search of the whole zone, and took every spin–orbit shift from r²SCAN, so it doesn't test how the edges of Bi₂Sn₂O₇ are found here."]}, "run_times": ["structure search with the learned potential PET-MAD and D3 (190 atoms): 763 s on 16 vCPUs (AMD EPYC).", "r²SCAN+rVV10 potentials and edges of a bulk crystal in our DFT code, 2 runs (2 to 22 atoms): 4 to 18 s each on 16 vCPUs (AMD EPYC).", "HSE06 band edges of a bulk crystal in our DFT code (2 atoms): 9 s on 16 vCPUs (Intel Xeon).", "HSE06 band edges of a bulk crystal in our DFT code (22 atoms): 12 s on 60 vCPUs (AMD EPYC).", "r²SCAN+rVV10 relaxation of a slab in our DFT code, 3 runs (80 to 190 atoms): 36 to 533 s each on 16 vCPUs (AMD EPYC, Intel Xeon).", "r²SCAN+rVV10 single point of a slab in our DFT code, 3 runs (80 to 190 atoms): 35 to 275 s each on 16 vCPUs (AMD EPYC).", "HSE06 band edges of ZnS, at listed points and over the zone, in our DFT code (2 atoms): 8 s on 16 vCPUs (AMD EPYC).", "HSE06 band edges of Bi₂Sn₂O₇, at listed points and over the zone, in our DFT code (22 atoms): 24 s on 16 vCPUs (AMD EPYC).", "HSE06 band edges of Bi₂Sn₂O₇ over the zone, without and with spin–orbit coupling, each started from r²SCAN, in our DFT code (22 atoms): 488 s on 16 vCPUs (Intel Xeon)."]}